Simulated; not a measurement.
{"series": "Reactions with HBr in the gas: protolysis, by its H–Br, at a precursor's C2H5", "what_changes": "the precursor, which may be a fragment of one or the product of its earlier exchanges, and may never have been made", "about": "These values are gathered from the members' own records, and the series may have further members that aren't given here. A pair of members is compared in the methods that have both. The methods disagree on it if two put it in opposite orders, each by more than any stated margin, and it's otherwise too close to tell if one is within that margin. Signs are counted likewise. A percentage is null where the mean size is within the margin. Agreement between methods doesn't show that they're right.", "quantities": [{"quantity": "the reaction's enthalpy at 298 K, in kJ/mol", "methods_and_checks": ["Single points in def2-TZVPD in PySCF, on ωB97X-D3(BJ) structures (or in a few cases ωB97X-V's) that the learned potential OrbMol-v2 proposed, with harmonic thermal terms. Each is one reaction of free molecules in the gas, which was listed by rule, and the pair may react faster in another way. Against measurements on small molecules, ωB97M-V missed three of our five marks. Its reaction enthalpies are off by 7 kJ/mol on average (8%) in 27 cases with no transition metal, which passed, and by 20 (24%) in 14 with one, which missed. Its 16 rates of abstraction are off threefold on average, which passed. Its 12 other rates are off twentyfold, and their changes between like cases by 106%, which missed. The worst are its only two of transition metals: Ti(NMe2)4 with NH3 is ten million times too slow, for no known reason, and Fe(CO)4 with H2, which changes spin, 20,000 times too fast. Its 20 activation energies are off by 7 kJ/mol (42%), which missed. In that order CCSD(T), which lacks that Ti case, is off by 6%, 16%, elevenfold, eightfold and 21%. Four more cases have no calculated rate. Nearly all the rates are of silanes and germanes, and none is of Mo, W, Ru, Rh or Ir, nor of an exchange between centres, a silylation, an addition to an oxo or a transfer of O."], "members": [{"member": "Al(C2H5)3 + HBr → Al(C2H5)2Br + C2H6", "note": "Its own record has doubts.", "ωB97M-V": -183.1, "PW6B95-D3(BJ)": -188.4, "PBE0-D3(BJ)": -184.6, "r²SCAN-D4": -187.2}, {"member": "Ga(C2H5)3 + HBr → Ga(C2H5)2Br + C2H6", "ωB97M-V": -169.4, "PW6B95-D3(BJ)": -177.5, "PBE0-D3(BJ)": -172.4, "r²SCAN-D4": -174.4}, {"member": "Ru(C2H5)Cp(CO)2 + HBr → RuCpBr(CO)2 + C2H6 (Cp is cyclopentadienyl, C5H5)", "ωB97M-V": -124.5, "PW6B95-D3(BJ)": -126.8, "PBE0-D3(BJ)": -120.0, "r²SCAN-D4": -113.9}], "agreement": {"margin": 4.0, "all methods": {"on_each_member's_sign": {"agree": 3, "disagree": 0}, "on_each_pair's_order": {"agree": 3, "disagree": 0}}, "PW6B95-D3(BJ) against ωB97M-V": {"on_each_member's_sign": {"agree": 3, "disagree": 0}, "on_each_pair's_order": {"agree": 3, "disagree": 0}, "mean_difference": -5.23, "mean_absolute_difference_as_percent_of_the_mean_size": 3.3, "mean_absolute_difference_in_changes_between_members_as_percent_of_their_mean_size": 9.9}, "PBE0-D3(BJ) against ωB97M-V": {"on_each_member's_sign": {"agree": 3, "disagree": 0}, "on_each_pair's_order": {"agree": 3, "disagree": 0}, "mean_difference": 0.0, "mean_absolute_difference_as_percent_of_the_mean_size": 1.9, "mean_absolute_difference_in_changes_between_members_as_percent_of_their_mean_size": 12.8}, "r²SCAN-D4 against ωB97M-V": {"on_each_member's_sign": {"agree": 3, "disagree": 0}, "on_each_pair's_order": {"agree": 3, "disagree": 0}, "mean_difference": 0.5, "mean_absolute_difference_as_percent_of_the_mean_size": 4.1, "mean_absolute_difference_in_changes_between_members_as_percent_of_their_mean_size": 26.6}}}, {"quantity": "the enthalpy of the fastest path's highest saddle over the free reactants at 298 K, in kJ/mol", "methods_and_checks": ["Single points in def2-TZVPD in PySCF, on ωB97X-D3(BJ) structures (or in a few cases ωB97X-V's) that the learned potential OrbMol-v2 proposed, with harmonic thermal terms. Each is one reaction of free molecules in the gas, which was listed by rule, and the pair may react faster in another way. Against measurements on small molecules, ωB97M-V missed three of our five marks. Its reaction enthalpies are off by 7 kJ/mol on average (8%) in 27 cases with no transition metal, which passed, and by 20 (24%) in 14 with one, which missed. Its 16 rates of abstraction are off threefold on average, which passed. Its 12 other rates are off twentyfold, and their changes between like cases by 106%, which missed. The worst are its only two of transition metals: Ti(NMe2)4 with NH3 is ten million times too slow, for no known reason, and Fe(CO)4 with H2, which changes spin, 20,000 times too fast. Its 20 activation energies are off by 7 kJ/mol (42%), which missed. In that order CCSD(T), which lacks that Ti case, is off by 6%, 16%, elevenfold, eightfold and 21%. Four more cases have no calculated rate. Nearly all the rates are of silanes and germanes, and none is of Mo, W, Ru, Rh or Ir, nor of an exchange between centres, a silylation, an addition to an oxo or a transfer of O."], "members": [{"member": "Al(C2H5)3 + HBr → Al(C2H5)2Br + C2H6", "note": "Its own record has doubts.", "ωB97M-V": -9.6, "PW6B95-D3(BJ)": -14.4, "PBE0-D3(BJ)": -23.4, "r²SCAN-D4": -26.4}, {"member": "Ga(C2H5)3 + HBr → Ga(C2H5)2Br + C2H6", "ωB97M-V": 5.2, "PW6B95-D3(BJ)": 0.4, "PBE0-D3(BJ)": -10.3, "r²SCAN-D4": -16.0}, {"member": "Ru(C2H5)Cp(CO)2 + HBr → RuCpBr(CO)2 + C2H6 (Cp is cyclopentadienyl, C5H5)", "ωB97M-V": 61.9, "PW6B95-D3(BJ)": 63.2, "PBE0-D3(BJ)": 55.0, "r²SCAN-D4": 56.9}], "agreement": {"margin": 4.0, "all methods": {"on_each_member's_sign": {"agree": 2, "disagree": 1}, "on_each_pair's_order": {"agree": 3, "disagree": 0}}, "PW6B95-D3(BJ) against ωB97M-V": {"on_each_member's_sign": {"agree": 2, "disagree": 0, "too_close_to_tell": 1}, "on_each_pair's_order": {"agree": 3, "disagree": 0}, "mean_difference": -2.77, "mean_absolute_difference_as_percent_of_the_mean_size": 14.2, "mean_absolute_difference_in_changes_between_members_as_percent_of_their_mean_size": 8.5}, "PBE0-D3(BJ) against ωB97M-V": {"on_each_member's_sign": {"agree": 2, "disagree": 1}, "on_each_pair's_order": {"agree": 3, "disagree": 0}, "mean_difference": -12.1, "mean_absolute_difference_as_percent_of_the_mean_size": 47.2, "mean_absolute_difference_in_changes_between_members_as_percent_of_their_mean_size": 12.0}, "r²SCAN-D4 against ωB97M-V": {"on_each_member's_sign": {"agree": 2, "disagree": 1}, "on_each_pair's_order": {"agree": 3, "disagree": 0}, "mean_difference": -14.3, "mean_absolute_difference_as_percent_of_the_mean_size": 56.1, "mean_absolute_difference_in_changes_between_members_as_percent_of_their_mean_size": 22.7}}}]}